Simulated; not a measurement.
{"formula": "Sr6Y2Ga4O15", "space_group": "C2", "property": "effective masses", "method": {"name": "r²SCAN without spin–orbit coupling or phonons, as the bare bands' conductivity masses, averaged over each edge's carriers at 300 K", "program": "The DFT code and BoltzTraP2 26.3.1", "known_error": "We have no test on bands as narrow as its holes', whose masses depend strongly on the functional, and whose real carriers often hop as small polarons, while in our tests the electrons' masses of 12 semiconductors were 8% off HSE06's."}, "notes": ["A carrier's mass is the harmonic mean over directions.", "The distance to the next band is the least at one k-point, among the states within 0.1 eV of the edge.", "A density-of-states mass gives the effective density of states at 300 K, and can lie under the conductivity mass where a band isn't parabolic.", "The remaining notes are on the crystal's structure and ground state.", "The gap in r²SCAN is typically 20 to 30% too narrow, by our tests."], "structure": {"cell": {"a": 17.705, "b": 5.808, "c": 7.825, "beta": 90.61}, "sites": [["Sr", "2a", 0, 0, 0], ["Sr", "2b", 0, 0.9406, 0.5], ["Sr", "4c", 0.1581, 0.5839, 0.97], ["Sr", "4c", 0.1764, 0.562, 0.503], ["Y", "4c", 0.1569, 0.0553, 0.2458], ["Ga", "4c", 0.0124, 0.51, 0.2348], ["Ga", "4c", 0.1898, 0.0695, 0.7585], ["O", "2a", 0, 0.5402, 0], ["O", "4c", 0.0404, 0.2116, 0.2696], ["O", "4c", 0.0738, 0.6372, 0.6862], ["O", "4c", 0.0919, 0.718, 0.2659], ["O", "4c", 0.1356, 0.0378, 0.9558], ["O", "4c", 0.1631, 0.0563, 0.5302], ["O", "4c", 0.2331, 0.3515, 0.2222], ["O", "4c", 0.2378, 0.3517, 0.7705]], "relaxed_in": "r²SCAN", "starting_structure": "a guess, made by putting other elements into another crystal's structure, and relaxing or resizing it with learned potentials"}, "values": {"electron_mass_mₑ": 0.43, "electron_masses_by_direction_mₑ": {"at 4° from the normal to the ab plane": 0.42, "along b": 0.43, "at 4° from a": 0.45}, "electron_density_of_states_mass_mₑ": 0.42, "effective_density_of_conduction_states_at_300_K_per_cm3": 6.9e+18, "conduction_bottom_at": "Γ", "distance_to_the_next_conduction_band_eV": 1.25, "hole_mass_mₑ": 13, "hole_masses_by_direction_mₑ": {"at 11° from c": 6.7, "at 11° from the normal to the bc plane": 22, "along b": 31}, "hole_density_of_states_mass_mₑ": 9.4, "effective_density_of_valence_states_at_300_K_per_cm3": 7.2e+20, "valence_top_at": "Γ", "distance_to_the_next_valence_band_eV": 0.01}, "ground_state": {"method": "r²SCAN", "program": "dft", "energy_above_hull_meV_per_atom": 0, "magnetic_order": "none"}, "run_times": {"this_property": ["r²SCAN single point with band energies, 6 runs (27 atoms, 24 k-points): from 23 s (bands at 43 k-points) to 98 s (bands at 320 k-points) on 16 vCPUs (AMD EPYC), summing to 5.5 min.", "BoltzTraP2, band interpolation and Boltzmann transport (27 atoms, 12 bands, 442 irreducible k-points): 21 s on 4 vCPUs (AMD EPYC).", "Together these used 89 vCPU-minutes."]}}